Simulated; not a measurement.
{"formula": "Ni8RhS8", "space_group": "Fm-3m", "property": "orbital make-up of the electronic states", "method": {"name": "r²SCAN, with Löwdin's projections of the states", "program": "our DFT code", "known_error": "In our tests on 61 crystals, our DFT code and VASP agreed within 0.05 eV on a centre and 1 point on a share nine times in ten, but another choice of orbitals often changes a share by 10 to 60% of itself, and typically moves a centre by 0.1 eV, or by 0.3 for an early metal's d and 0.7 for a metal's p."}, "notes": ["Our DFT code projects the states on free atoms' orbitals, made orthogonal by Löwdin's method, and our own script averages over energy, so counts and shares are approximate.", "A shell's centre is the mean energy of the middle 80% of its filled states, over all its element's atoms, and its marks are the means around their 10% and 90% points. Its count includes its share of the bonds, so a formally empty shell has one too.", "Energies are from the Fermi level, and states are counted down to −12 eV, or −17 for S 3p. A shell may have gaps between its marks, so its centre is a mean and needn't be a level. Weight in a distant band can pull a mark far out, and the centre too.", "Densities of states are of both spins, and are converged to about 5%, except beside narrow peaks and in dips. Those at the Fermi level are averaged over about 0.1 eV, so beside a steep edge they take in its tail.", "The rest of the states lies in shells that aren't named, such as most elements' outer s, or in no orbital, as between the atoms. Most metals' empty p shells aren't projected on, so their neighbours' counts and shares take in part of that weight."], "caution": "The crystal's structure or ground state is in some doubt; see the notes after the results.", "values": {"filled_shells": {"Ni 3d": {"electrons_per_atom": 8.7, "centre_eV": -2.51, "lower_mark_eV": -5.2, "upper_mark_eV": -1.0}, "Rh 4d": {"electrons_per_atom": 8.0, "centre_eV": -3.32, "lower_mark_eV": -6.6, "upper_mark_eV": -1.8}, "S 3p": {"electrons_per_atom": 4.6, "centre_eV": -5.34, "lower_mark_eV": -7.1, "upper_mark_eV": -1.7}}, "states_at_the_fermi_level_per_eV_per_atom": 0.74, "mean_states_per_eV_per_atom_in_ranges_from_the_fermi_level": {"−1.5 to 0 eV": 0.69, "−0.3 to 0 eV": 0.75, "0 to 0.3 eV": 0.83, "0 to 1.5 eV": 0.62}, "shares_at_the_fermi_level_percent": {"Ni 3d": 55, "S 3p": 35, "Rh 4d": 4, "the rest": 5}, "states_at_the_fermi_level_per_eV_per_atom_of_its_element": {"Ni 3d": 0.87, "Rh 4d": 0.56, "S 3p": 0.56}}, "structure": {"cell": {"a": 9.997}, "sites": [["Ni", "32f", 0.373, 0.373, 0.373], ["Rh", "4a", 0, 0, 0], ["S", "8c", 0.25, 0.25, 0.25], ["S", "24e", 0.2426, 0, 0]], "relaxed_in": "r²SCAN", "starting_structure": "a guess, made by putting other elements into another crystal's structure, and relaxing or resizing it with learned potentials"}, "ground_state": {"method": "r²SCAN", "program": "our DFT code", "energy_above_hull_meV_per_atom": 0, "magnetic_order": "ferromagnetic", "kind_of_order_is_decided_in_this_method": false}, "notes_on_the_results": {"notes": ["Within 1.5 eV of the Fermi level the density of states, per eV and atom and averaged over about 0.1 eV, is highest (1.60) at the lower end of that range. Within 1.5 eV of the Fermi level it is lowest (0.22) at the upper end of that range.", "The remaining notes are on the crystal's structure and ground state.", "The magnetic order is undecided, since the lowest states are too close to rank with confidence. DFT often gives a metal weak moments that the real one lacks, so this one's may not be real."]}, "run_times": {"this_property": ["Our DFT code, r²SCAN single point with density of states (17 atoms, 6×6×6 k-mesh, 12×12×12 k-mesh for the density of states, spin-polarised): 32 s on 16 vCPUs (AMD EPYC)."]}}